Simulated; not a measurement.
{"material": "F-43m CdS(110) on I-42d CdGeAs₂(110)", "family": "junctions of semiconductors and insulators", "design": {"substrate": "CdGeAs2", "film": "CdS F-43m", "fit": 1}, "method": "One abrupt interface between two stoichiometric slabs in vacuum, at 0 K, with the film strained to the substrate. Indices are on the axes of each space group's standard setting. Each crystal was relaxed beforehand in r²SCAN+rVV10 in VASP. The learned potential PET-MAD ranked its faces and endings, and with D3 chose the arrangement, and but for magnetic metals and some other magnets set the film's thinning and inner displacements and each slab's far face, which DFT holds as they are. r²SCAN+rVV10 in our DFT code (PAW, 480 eV, dipole correction) relaxed up to 6 Å on each side of the interface, and the same atoms of each slab alone, for up to three pairs of endings. The values are those of the pair with the highest work of separation less the cost of its two cuts, which is the potential's less what the bare slabs gain in DFT. Band edges are those of the unstrained bulk crystals in HSE06, plus any spin–orbit shift from r²SCAN in VASP, lined up by the atoms' potentials in each slab's middle, and followed to the interface along any field there.", "check_against_measurements": {"summary": "The valence offsets were compared with published measurements on 103 pairs, whatever face was measured, and the conduction offsets on 40, many of them derived from measured gaps. They were 0.91 and 0.93 eV off (root mean square). Half of the valence offsets were within 0.38 eV, but 19 missed by over 1 eV, and the worst by 3.9 eV. Sorted afterwards, those with a face that is said to be made neutral by a partly filled plane, or with a warning of a field, did no better than predicting no change, and those with a gap of over 6 eV were about 1.2 eV off. The work and the dipole are unchecked. About a fifth of the library was added after this comparison: most of its magnets, ordered alloys and semimetals, every crystal of over 24 atoms, and those with Pr, Nd or a noble gas.", "properties": {"valence offset": {"bar": "missed, with a mean error in a change of 0.92 eV, against a bar of 0.35 and 1.76 for predicting no change", "least_change_taken_as_resolved": "0.95 eV"}, "conduction offset": {"bar": "missed, with a mean error in a change of 0.70 eV, against a bar of 0.35 and 1.42 for predicting no change", "least_change_taken_as_resolved": "0.95 eV"}}}, "known_limit": "Our DFT code often warns that a k-mesh, which is shifted off Γ, lacks the crystal's symmetry. For 107 bulk crystals with that warning, the HSE06 gaps were within 0.1 eV of VASP's. Its effect on the slabs is untested.", "warnings": ["Nothing tests how far the two crystals would react in time, or whether this interface could be grown. Other faces, endings or oxygen contents can give very different values."], "substrate": {"formula": "CdGeAs2", "space_group": "I-42d", "lattice_lengths_A": [5.96, 5.96, 11.266], "face": "(110)", "cells_in_the_ending": 1, "outer_planes_before_relaxing": "CdGeAs₂, CdGeAs₂ at 2.2 Å", "on_the_relaxed_bare_face": "each element's outermost atom lies at a depth of 0.0 Å for As, 0.9 Å for Cd and 1.0 Å for Ge", "hse06_gap_eV": 0.45, "r2scan_rvv10_gap_without_spin_orbit_coupling_eV": 0.15, "spin_orbit_coupling_included": true, "bare_ionisation_energy_eV": 5.09, "bare_electron_affinity_eV": 4.63}, "film": {"formula": "CdS", "space_group": "F-43m", "lattice_lengths_A": [5.862, 5.862, 5.862], "face": "(110)", "cells_in_the_ending": 1, "outer_planes_before_relaxing": "CdS, CdS at 2.1 Å", "on_the_relaxed_bare_face": "each element's outermost atom lies at a depth of 0.0 Å for S and 0.6 Å for Cd", "note": "The lattice lengths are the unstrained crystal's, and the bare levels the strained film's.", "hse06_gap_eV": 2.11, "r2scan_rvv10_gap_without_spin_orbit_coupling_eV": 1.5, "spin_orbit_coupling_included": true, "bare_ionisation_energy_eV": 6.65, "bare_electron_affinity_eV": 4.54}, "fit": "2 cells of CdS(110) on 1 of CdGeAs₂(110), with [1-1-2] along [1-11], in 47.5 Å² and 88 atoms; the film is strained by +1.7% and −3.9% in the plane and +1.8% along its normal", "values": {"valence_offset_eV": -1.39, "conduction_offset_eV": 0.26, "work_of_separation_J_per_m2": 1.16, "shortest_distance_across_A": 2.35, "interface_dipole_eV": 0.17, "alignment": "straddling (type I), with the lower conduction edge in CdGeAs₂ and the higher valence edge in CdGeAs₂"}, "standard_errors": {}, "definitions": {"valence_offset_eV": "The film's valence edge less the substrate's.", "conduction_offset_eV": "The film's conduction edge less the substrate's.", "work_of_separation_J_per_m2": "The energy to part the interface into two relaxed slabs, with the film still strained.", "shortest_distance_across_A": "The shortest distance between an atom of the substrate and one of the film.", "interface_dipole_eV": "How far joining raises the film's levels against the substrate's, from where a common vacuum level puts them."}, "search": ["the learned potential PET-MAD, with D3's dispersion, relaxed 32 placings, and has a work of separation of 1.17 J/m² for this one", "CdGeAs₂ ends, before relaxing and in one cell of its face, in CdGeAs₂, CdGeAs₂ at 2.2 Å", "CdS ends, before relaxing and in one cell of its face, in CdS, CdS at 2.1 Å"], "other_endings": [], "bonding": "shortest distance across 2.35 Å (S–Ge, the film's atom first); contacts within 1.17 times their covalent radii and 0.7 Å of both atoms' shortest: S–Ge 2.1 per nm² at 2.35 Å, S–Cd 2.1 per nm² at 2.55 Å, Cd–As 4.2 per nm² at 2.56–2.63 Å", "structure": {"cell_A": [[7.035, 0.0, 0.0], [-1.986, 6.749, 0.0], [0.0, 0.0, 60.48]], "symbols": "As Cd Ge As As Cd Ge As As Cd Ge As As Cd Ge As As Cd Ge As As Cd Ge As As Cd Ge As As Cd Ge As As Cd Ge As As Cd Ge As As Cd Ge As Cd S Cd S Cd S Cd S Cd S Cd S Cd S Cd S Cd S Cd S Cd S Cd S Cd S Cd S Cd S Cd S Cd S Cd S Cd S Cd S Cd S Cd S", "substrate_atoms": 44, "positions_from_the_learned_potential_A": [[2.6, 6.12, 7.84], [2.2, 3.68, 8.71], [6.55, 0.16, 8.76], [-0.2, 2.53, 8.26], [-0.9, 5.86, 10.26], [1.62, 6.72, 10.28], [6.01, 3.42, 10.37], [3.71, 2.6, 10.56], [0.17, 2.64, 12.38], [0.01, 0.01, 12.52], [2.5, 3.36, 12.52], [2.59, 5.81, 12.6], [3.58, 2.43, 14.49], [6.04, 3.37, 14.61], [3.52, 0.0, 14.61], [-0.79, 6.0, 14.73], [2.73, 6.0, 16.6], [2.52, 3.37, 16.72], [7.03, 0.0, 16.72], [0.06, 2.43, 16.84], [-0.93, 5.81, 18.7], [3.52, 0.0, 18.82], [6.04, 3.37, 18.82], [3.72, 2.63, 18.94], [0.21, 2.63, 20.81], [7.03, 0.0, 20.93], [2.52, 3.37, 20.93], [2.59, 5.81, 21.05], [3.58, 2.43, 22.92], [6.04, 3.37, 23.04], [3.52, 0.0, 23.04], [-0.79, 6.0, 23.16], [2.75, 5.98, 24.99], [2.54, 3.35, 25.18], [0.0, 0.01, 25.14], [0.06, 2.45, 25.27], [-0.89, 5.82, 27.1], [1.57, 6.72, 27.19], [6.02, 3.39, 27.26], [3.71, 2.6, 27.42], [0.17, 2.64, 29.27], [5.0, 6.74, 29.27], [2.48, 3.54, 29.32], [2.56, 5.9, 29.41], [2.9, 0.46, 52.01], [-1.23, 6.18, 52.64], [6.75, 0.21, 50.49], [-0.14, 2.73, 50.33], [3.22, 0.22, 48.24], [-1.16, 6.13, 48.32], [6.77, 0.19, 46.18], [-0.13, 2.72, 46.18], [3.25, 0.19, 44.07], [-1.12, 6.1, 44.07], [6.77, 0.19, 41.96], [-0.13, 2.72, 41.96], [3.25, 0.19, 39.85], [-1.12, 6.1, 39.85], [6.77, 0.19, 37.74], [-0.13, 2.72, 37.74], [3.23, 0.22, 35.69], [-1.12, 6.09, 35.66], [6.76, 0.2, 33.59], [-0.15, 2.73, 33.51], [3.29, 0.07, 31.45], [-1.09, 6.09, 31.54], [5.42, 3.83, 52.01], [3.28, 2.81, 52.64], [2.24, 3.58, 50.49], [2.38, 6.11, 50.33], [5.74, 3.6, 48.24], [3.36, 2.75, 48.32], [2.26, 3.57, 46.18], [2.39, 6.1, 46.18], [5.78, 3.57, 44.07], [3.39, 2.72, 44.07], [2.26, 3.57, 41.96], [2.39, 6.1, 41.96], [5.78, 3.57, 39.85], [3.39, 2.72, 39.85], [2.26, 3.57, 37.74], [2.39, 6.1, 37.74], [5.77, 3.56, 35.65], [3.37, 2.74, 35.59], [2.23, 3.59, 33.5], [2.4, 6.11, 33.61], [5.88, 3.58, 31.34], [3.39, 2.7, 31.31]], "relaxed_positions_A": [[2.6, 6.12, 7.84], [2.2, 3.68, 8.71], [6.55, 0.16, 8.76], [-0.2, 2.53, 8.26], [-0.9, 5.86, 10.26], [1.62, 6.72, 10.28], [6.01, 3.42, 10.37], [3.71, 2.6, 10.56], [0.17, 2.64, 12.38], [0.01, 0.01, 12.52], [2.5, 3.36, 12.52], [2.59, 5.81, 12.6], [3.58, 2.43, 14.49], [6.04, 3.37, 14.61], [3.52, 0.0, 14.61], [-0.79, 6.0, 14.73], [2.73, 6.0, 16.6], [2.52, 3.37, 16.72], [7.03, 0.0, 16.72], [0.06, 2.43, 16.84], [-0.93, 5.81, 18.7], [3.52, 0.0, 18.82], [6.04, 3.37, 18.82], [3.72, 2.63, 18.94], [0.21, 2.63, 20.81], [7.03, 0.0, 20.93], [2.52, 3.37, 20.93], [2.59, 5.81, 21.05], [3.58, 2.43, 22.92], [6.04, 3.37, 23.04], [3.52, 0.0, 23.04], [-0.79, 6.0, 23.16], [2.75, 5.97, 24.99], [2.53, 3.34, 25.18], [-0.0, 0.0, 25.14], [0.05, 2.44, 25.28], [-0.9, 5.81, 27.1], [1.57, 6.72, 27.18], [6.03, 3.38, 27.26], [3.72, 2.6, 27.43], [0.18, 2.64, 29.27], [5.0, 6.74, 29.27], [2.48, 3.55, 29.32], [2.55, 5.9, 29.42], [2.89, 0.47, 52.02], [-1.24, 6.19, 52.65], [6.74, 0.21, 50.5], [-0.15, 2.74, 50.34], [3.21, 0.23, 48.25], [-1.16, 6.13, 48.32], [6.76, 0.2, 46.19], [-0.14, 2.73, 46.19], [3.24, 0.2, 44.08], [-1.13, 6.11, 44.08], [6.76, 0.2, 41.97], [-0.14, 2.73, 41.97], [3.24, 0.2, 39.86], [-1.13, 6.11, 39.86], [6.76, 0.2, 37.75], [-0.14, 2.73, 37.75], [3.22, 0.22, 35.68], [-1.13, 6.09, 35.68], [6.76, 0.21, 33.59], [-0.15, 2.73, 33.52], [3.28, 0.08, 31.45], [-1.1, 6.09, 31.55], [5.41, 3.84, 52.02], [3.27, 2.82, 52.65], [2.23, 3.59, 50.5], [2.38, 6.12, 50.34], [5.73, 3.6, 48.25], [3.35, 2.76, 48.32], [2.25, 3.58, 46.19], [2.38, 6.11, 46.19], [5.77, 3.58, 44.08], [3.38, 2.73, 44.08], [2.25, 3.58, 41.97], [2.38, 6.11, 41.97], [5.77, 3.58, 39.86], [3.38, 2.73, 39.86], [2.25, 3.58, 37.75], [2.38, 6.11, 37.75], [5.76, 3.57, 35.64], [3.36, 2.75, 35.61], [2.23, 3.59, 33.48], [2.4, 6.11, 33.62], [5.87, 3.58, 31.33], [3.39, 2.7, 31.32]], "largest_force_eV_per_A": 0.032}, "run_times": ["structure search with the learned potential PET-MAD and D3 (88 atoms): 199 s on 16 vCPUs (Intel Xeon).", "r²SCAN+rVV10 potentials and edges of a bulk crystal in our DFT code, 2 runs (2 to 8 atoms): 8 to 13 s each on 16 vCPUs (AMD EPYC, Intel Xeon).", "HSE06 band edges of a bulk crystal in our DFT code, 2 runs (2 to 8 atoms): 7 to 21 s each on 16 vCPUs (AMD EPYC, Intel Xeon).", "r²SCAN+rVV10 relaxation of a slab in our DFT code, 3 runs (44 to 88 atoms): 54 to 385 s each on 16 vCPUs (AMD EPYC, Intel Xeon).", "r²SCAN+rVV10 single point of a slab in our DFT code, 3 runs (44 to 88 atoms): 47 to 395 s each on 16 vCPUs (AMD EPYC, Intel Xeon)."]}